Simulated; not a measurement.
{"formula": "Ba2Cm(BO3)2Cl", "space_group": "P2_1/m", "property": "Bader charges", "method": {"name": "r²SCAN, with Bader's analysis of the density", "program": "our DFT code", "known_error": "In our tests on over 100 crystals, our DFT code's and VASP's mean charges of an element differed by 0.01 e in the median, and by about 0.3 e at most, in perchlorates, where our DFT code's match a calculation with all the electrons."}, "notes": ["Sites are numbered by element in the order of the structure's list, and are given only where an element's atoms differ by 0.05 e or more.", "A Bader charge is not an oxidation state: in a salt it's usually smaller, and in an alloy it also counts how the atoms share the space.", "Our own script averages the atoms' charges, and gives any maximum of the density on a bond between two like atoms of a non-metal or metalloid to those atoms.", "The values leave out spin–orbit coupling.", "The remaining notes are on the crystal's structure and ground state.", "Nearly all the compounds of Cm from which the hull is built are copies of like elements' compounds, so a missing competing phase is likelier than usual.", "The gap in r²SCAN is typically 20 to 30% too narrow, by our tests.", "With spin–orbit coupling a gap in r²SCAN is usually too narrow, so it needn't be nearer the real one than the gap without.", "r²SCAN can choose the wrong magnetic order, or give one to a crystal that really has none."], "structure": {"cell": {"a": 6.533, "b": 5.361, "c": 11.484, "beta": 95.65}, "sites": [["Ba", "2e", 0.0958, 0.25, 0.2118], ["Ba", "2e", 0.3396, 0.25, 0.5718], ["Cm", "2e", 0.3455, 0.25, 0.9093], ["B", "2e", 0.6263, 0.25, 0.2814], ["B", "2e", 0.7898, 0.25, 0.9215], ["O", "2e", 0.4741, 0.25, 0.3556], ["O", "2e", 0.9876, 0.25, 0.8968], ["O", "4f", 0.2868, 0.5304, 0.7538], ["O", "4f", 0.3199, 0.5305, 0.0694], ["Cl", "2e", 0.8484, 0.25, 0.5829]], "relaxed_in": "r²SCAN", "starting_structure": "a guess, made by putting other elements into another crystal's structure, with its cell estimated from like compounds, by learned potentials and a fit to DFT's volumes"}, "values": {"mean_charges_e": {"Ba": 1.63, "Cm": 2.2, "B": 2.4, "O": -1.57, "Cl": -0.83}, "charges_of_unlike_sites_e": {"O1": -1.61, "O2": -1.58, "O3": -1.56, "O4": -1.56}, "mean_basin_volumes_Å3": {"Ba": 25.5, "Cm": 17.0, "B": 1.7, "O": 15.9, "Cl": 33.3}}, "ground_state": {"method": "r²SCAN", "program": "our DFT code", "energy_above_hull_meV_per_atom": 0, "magnetic_order": "antiferromagnetic"}, "run_times": {"this_property": ["Our DFT code, r²SCAN single point with Bader charges (24 atoms, 108 k-points, spin-polarised): 2.5 min on 16 vCPUs (Intel Xeon)."]}}